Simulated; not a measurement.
{"formula": "Sc5Zn4In", "space_group": "P4/mmm", "property": "magnetic ordering temperature, exchange couplings and magnons", "method": {"name": "r²SCAN linear response, with a classical Monte Carlo", "program": "The DFT code and UppASD 6.0.2"}, "notes": ["The spins are turned slightly, with all the electrons free to relax, and the energy is mapped on E = −Σ J e·e over pairs of unit vectors, so a positive J favours parallel spins.", "The Curie–Weiss temperature is much rougher than an ordering temperature, and can have the wrong sign where couplings compete.", "A coupling's neighbours are the number of such pairs that an atom of its first site has, on average.", "An element's sites are numbered as they come in the structure."], "caution": "Some of these results are doubtful; see the notes after them.", "values": {"neel_temperature_K": 43, "mean_field_temperature_K": 61, "curie_weiss_temperature_K": 48, "model_keeps_the_order": true, "magnon_bandwidth_meV": 269, "fastest_magnon_speed_km_per_s": 25, "mean_spins_with_what_they_induce_μB": {"Sc3": 0.22}, "chief_couplings": [{"pair": "Sc3–Sc3", "distance_Å": 3.34, "neighbours": 4, "spins": "parallel", "J_meV": 2.81}, {"pair": "Sc3–Sc3", "distance_Å": 4.01, "neighbours": 1, "spins": "opposed", "J_meV": 1.44}, {"pair": "Sc3–Sc3", "distance_Å": 4.72, "neighbours": 4, "spins": "parallel", "J_meV": -0.22}, {"pair": "Sc3–Sc3", "distance_Å": 5.21, "neighbours": 4, "spins": "opposed", "J_meV": -0.46}, {"pair": "Sc3–Sc3", "distance_Å": 6.19, "neighbours": 4, "spins": "opposed", "J_meV": -0.5}, {"pair": "Sc3–Sc3", "distance_Å": 6.67, "neighbours": 4, "spins": "parallel", "J_meV": 0.32}, {"pair": "Sc3–Sc3", "distance_Å": 7.46, "neighbours": 8, "spins": "parallel", "J_meV": 0.23}, {"pair": "Sc3–Sc3", "distance_Å": 14.09, "neighbours": 4, "spins": "parallel", "J_meV": 0.03}]}, "structure": {"cell": {"a": 3.335, "c": 17.28}, "sites": [["Sc", "1a", 0, 0, 0], ["Sc", "2g", 0, 0, 0.1926], ["Sc", "2g", 0, 0, 0.3841], ["Zn", "2h", 0.5, 0.5, 0.0978], ["Zn", "2h", 0.5, 0.5, 0.2862], ["In", "1d", 0.5, 0.5, 0.5]], "relaxed_in": "r²SCAN", "starting_structure": "a guess, made by putting other elements into a known structure and scaling its cell"}, "ground_state": {"method": "r²SCAN", "program": "dft", "energy_above_hull_meV_per_atom": 0, "magnetic_order": "antiferromagnetic", "kind_of_order_is_decided_in_this_method": false}, "notes_on_the_results": {"notes": ["No d or f shell in it has a moment of over 0.25 μB, so the model takes the atoms with the largest moments for its spins. Such moments needn't act as rigid spins, so its temperatures may be far off.", "In this calculation it is a metal.", "All of one atom's couplings add up to: Sc3 +15.7 meV. In such a sum each counts as positive where it favours this order. The model fades them out between 12 and 24 Å, and each sum is of the faded ones, though the chief couplings are given whole. In the model, parallel spins lie 1.6 meV per spin above this order, with the structure held.", "In the model this order is stable against every small turn, so no spiral, canting or other order lies lower.", "In one direction its order has next to no stiffness, since its layers or chains are hardly coupled or since couplings cancel, and a lone layer or chain of such spins never quite orders. So the Monte Carlo's figure is only an estimate: the temperature at which the order spreads across the finite sample that was simulated, or across one of its layers. Whether and where the real crystal orders would depend on its anisotropy and on quantum fluctuations, which are left out.", "The magnons are from linear spin-wave theory without anisotropy. The long waves' speed in the slowest direction couldn't be settled. The higher magnons would be broadened by the electrons' spin flips. The model holds these small moments at a fixed size, so its magnons may be far off.", "The response is on a k-mesh of 242 points, with a smearing of 0.1 eV.", "Moments this small change their size as they turn, which the model leaves out, so the temperatures may be wrong by a factor of two or more.", "A metal's distant couplings converge slowly. In our test on 142 metals of up to 16 atoms, by the force theorem, a k-mesh 1.5 times as fine, with the couplings faded out by 36 Å, changed the mean-field temperature by a median 1%. It changed those stiffnesses and magnon speeds that we would give as values by a median 3%, and one in ten by over 14%, and it reversed the order's stability against small turns in 9 of the metals.", "The remaining notes are on the crystal's structure and ground state.", "The magnetic order is undecided, since the lowest states are too close to rank with confidence. DFT often gives a metal weak moments that the real one lacks, so this one's may not be real."]}, "run_times": {"this_property": ["r²SCAN single point (20 atoms, 64 k-points, spin-polarised, light settings): 27 s on 4 vCPUs (Intel Xeon).", "r²SCAN single point with exchange couplings (20 atoms, 242 k-points, spin-polarised): 7.4 min on 16 vCPUs (Intel Xeon).", "UppASD, classical Heisenberg Monte Carlo temperature scan with the model's ground state and spin waves (4 spins and 1,210 couplings per cell, supercells of some thousands of spins): 10 min on 2 vCPUs (AMD EPYC).", "Together these used 2.3 vCPU-hours."]}}